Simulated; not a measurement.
{"series": "The size of C on a site of O in crystals with a gap, at the charge +2", "what_changes": "the host", "about": "These values are gathered from the members' own records, and the series may have further members that aren't given here. A pair of members is compared in the methods that have both. The methods disagree on it if two put it in opposite orders, each by more than any stated margin, and it's otherwise too close to tell if one is within that margin. Signs are counted likewise. A percentage is null where the mean size is within the margin. Agreement between methods doesn't show that they're right.", "quantities": [{"quantity": "the relaxation volume with the Fermi level tied to the conduction band's edge, in Å³", "methods_and_checks": ["Plane-wave PAW DFT, from supercells' stresses, with each method on its own lattice. Against measurements, and as a share of their mean size, HSE06 missed the volumes of 12 dopants in Si, Ge, GaAs and diamond by 20% on average, the pressure shifts of 16 levels in Si, Ge, GaAs and InP by 19%, and the traceless dipoles of 6 defects in Si and diamond by 26%, with every clear sign right. Most of those levels' shifts are largely the band's own. No other host was checked, and so no oxide or nitride."], "members": [{"member": "bixbyite In2O3", "HSE06": 26.0, "DD-r²SCAN": 23.9, "r²SCAN": 26.4}, {"member": "polar Hf0.5Zr0.5O2 with its cations ordered", "HSE06": 8.8, "DD-r²SCAN": 9.3, "r²SCAN": 9.4}, {"member": "rutile SnO2", "HSE06": 23.7, "DD-r²SCAN": 22.7, "r²SCAN": 23.0}], "agreement": {"margin": 0.7, "all methods": {"on_each_member's_sign": {"agree": 3, "disagree": 0}, "on_each_pair's_order": {"agree": 3, "disagree": 0}}, "DD-r²SCAN against HSE06": {"on_each_member's_sign": {"agree": 3, "disagree": 0}, "on_each_pair's_order": {"agree": 3, "disagree": 0}, "mean_difference": -0.867, "mean_absolute_difference_as_percent_of_the_mean_size": 6.2, "mean_absolute_difference_in_changes_between_members_as_percent_of_their_mean_size": 15.1}, "r²SCAN against HSE06": {"on_each_member's_sign": {"agree": 3, "disagree": 0}, "on_each_pair's_order": {"agree": 3, "disagree": 0}, "mean_difference": 0.1, "mean_absolute_difference_as_percent_of_the_mean_size": 2.9, "mean_absolute_difference_in_changes_between_members_as_percent_of_their_mean_size": 7.6}}}]}